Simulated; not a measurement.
{"film": "amorphous In–La oxide (In:La = 5:1)", "atoms_in_a_cell": {"In": 50, "La": 10, "O": 90}, "method": "Plane-wave PAW calculations in our DFT code, on periodic amorphous cells of 52 to 72 metal atoms, which a learned potential quenched and r²SCAN relaxed. The other methods are single points there, and the nuclei are at rest. DD-PBE0 has 1/ε∞ of exact exchange, and HISS is a double range-separated hybrid. DD-RSH-CAM has Thomas and Fermi's range here, counting any filled outer d shells, which isn't fitted to ε(q) as the published method's is. In the gaps that share is 0.245 and that range 1.25 Å⁻¹, while for ε∞ DD-PBE0's share is 1.11 over r²SCAN's ε∞ of the cell. The structures are from the one k-point (¼, ¼, ¼), and the levels and masses from a 2×2×2 mesh that includes Γ. Permittivities are by perturbation theory, with the field on a shifted 2×2×2 mesh in r²SCAN, and at that one k-point in DD-PBE0, which lowered a hybrid's ε∞ by 1% in a cell of InGaZnO₄. The middle of the smooth cutoff is at 540 eV, or 510 in the hybrids and 570 in TASK, and the ageing's trials were at 330.", "film's_making": "The film is modelled by 6 cubic and periodic cells of 150 atoms, with no surface and no hydrogen of their own. They're fully oxidised (In at +3, La at +3), so no cation dopes them, and they have no carriers. A learned potential cooled each from a melt, at 30 K/ps from 1,900 to 700 K, at no pressure. Its cations began mixed at random, and cells so small can't show whether they would separate. r²SCAN relaxed the cells to zero pressure, though a cube keeps a shear stress, mostly of 1 to 2 GPa, and aged them: it put a vacancy (neutral, and +2) or a proton at each O, or a hydride beside each metal atom, relaxed, undid that and relaxed again, and kept forms that were over 0.04 eV lower with no O–O or metal–metal bond. A wider search can still find lower ones. A sputtered or ALD film isn't made so, and its structure may differ.", "definitions": "The gap is from the highest filled level to the lowest empty one. The former is a localised tail state, so it isn't a Tauc gap. An edge's zero is the electrostatic potential within 0.5 Å of the O nuclei, less the free atom's, as a mean. It depends on the PAW datasets, so only changes between films in one method mean anything. Those aren't band offsets, since the zero moves with O's neighbours, as a core level does. The mass is the mean of three at the conduction band's minimum, with no carriers. The ions' part is harmonic and at fixed strain, and one soft mode can raise it greatly, so a film's is its cells' median. A metal atom is bonded to each O within 2.65 Å for In and 3.2 Å for La. The number of atoms that a state is spread over is the inverse of the sum of their shares' squares. Bragg strength is the mean of the three largest |⟨exp(ik·r)⟩|², and crystal-like atoms are counted by Steinhardt's q₆, each for the more ordered of the cations and the anions. A cell that passed 0.35 or 25% was dropped.", "known_errors": "The following tests are of the same methods in amorphous In–Ga–Zn oxides, and not in this film. In one cell of InGaZnO₄, Γ alone gave gaps within 0.05 eV (1.1%) of this mesh's in r²SCAN, TASK, HSE06, PBE0, DD-RSH-CAM and G₀W₀, and finer meshes raised r²SCAN's ε∞ by 0.4%. G₀W₀'s gap there, at Γ, was 21% wider from HSE06 than from r²SCAN. Before any ageing, eight cells of InGaZnO₄ that were three times as large had mean gaps at Γ 11 ± 4% narrower in r²SCAN and 7 ± 2% in HSE06 than eight of 168 atoms (with standard errors). So the gap isn't converged in size, probably since a larger cell holds a deeper tail state. In r²SCAN those cells were 1.3 ± 0.8% denser, and their mean bonds 0.1 to 0.2% longer. For ten cells drawn at random across the films, r²SCAN in VASP (at 600 eV, with its own PAW datasets) gave gaps at Γ 1.2 to 2.7% narrower than our DFT code's, and pressures of 0.8 to 1.1 GPa, which our DFT code's stiffnesses turn into 0.8 to 1.2% more volume. With harder datasets, at 750 eV and Γ alone, one of them had −0.6 GPa.", "lab_check": "Measured amorphous oxides with Sn, Si or Mg were compared with the nearest of our films, or with a mean of two. Films with W, Al, Hf or any other added cation weren't checked, nor were any masses, edges or permittivities. Four densities, of In–Si and In–Sn oxides, were 7.2% off in r²SCAN (root mean square), and their changes by 60% of the measured ones, which misses our bars of 5 and 50%. In–Si's three were 5 to 9% too high and In–Sn's 4% too low, but they were measured in different ways. With no bar set, ours were 16 and 21% denser than an ALD Sn–Zn oxide and SnO₂ from solution. The peaks of nine In–O, Sn–O and Zn–O bond lengths were 0.8% off (root mean square), within our bar of 2%. Against six measured gaps of oxides with Sn or Mg, HSE06's were 17 to 45% too narrow (31% on average), which misses our bar of 15%, r²SCAN's 63% and TASK's 36%, while DD-RSH-CAM's were on average 18% too wide. HISS's and DD-PBE0's were 12 and 15% off, either way (root mean squares). No method gave the changes from film to film better than guessing none, though the papers' ways of reading a gap differ by about as much as their films do. A measured gap is an extrapolated onset, which leaves out the tail states that set these.", "cell": 5, "structure_in_r²SCAN": {"cube's_side_Å": 12.7858, "positions_Å": ["In 10.158 1.955 6.116", "In 0.915 2.370 5.800", "In 8.758 6.322 6.046", "In 5.170 1.890 2.961", "In 5.789 5.140 7.929", "In 11.394 2.825 9.037", "In 2.192 5.865 6.737", "In 2.657 8.429 4.655", "In 3.942 3.761 0.398", "In 4.705 2.551 10.146", "In 11.479 7.920 11.522", "In 9.330 12.390 8.380", "In 11.804 5.006 5.627", "In 9.533 5.054 3.335", "In 5.727 9.146 11.150", "In 7.601 2.397 8.590", "In 10.985 9.537 8.552", "In 1.974 0.744 8.698", "In 12.293 11.983 10.133", "In 8.242 8.365 3.188", "In 9.826 4.132 12.499", "In 9.415 10.624 11.246", "In 7.225 3.344 5.000", "In 6.609 5.067 1.611", "In 10.315 0.874 12.128", "In 4.118 2.597 6.491", "In 11.635 0.320 3.681", "In 10.229 10.418 1.623", "In 0.663 10.389 3.542", "In 6.154 9.479 5.359", "In 12.568 6.172 9.002", "In 9.747 10.664 4.923", "In 11.703 3.137 2.396", "In 9.299 6.107 9.610", "In 11.491 7.367 2.901", "In 3.409 12.148 5.852", "In 7.033 11.070 0.825", "In 1.192 8.877 0.901", "In 7.676 8.941 8.178", "In 11.925 8.271 5.917", "In 4.140 10.741 3.081", "In 6.713 1.961 12.465", "In 2.145 1.259 2.866", "In 0.581 5.778 0.236", "In 2.512 10.036 11.038", "In 1.943 9.999 7.938", "In 6.393 5.738 10.867", "In 0.378 12.226 0.855", "In 4.357 8.331 8.056", "In 12.477 11.795 6.569", "La 5.448 6.204 4.751", "La 2.032 4.822 3.199", "La 8.292 7.533 0.071", "La 0.599 2.445 11.967", "La 8.815 1.209 2.223", "La 7.043 12.659 5.778", "La 4.300 7.748 1.423", "La 3.905 12.518 0.071", "La 2.944 6.337 10.662", "La 5.373 11.855 8.848", "O 6.093 3.023 1.385", "O 5.142 11.385 4.779", "O 3.897 10.546 7.484", "O 5.051 10.350 1.219", "O 1.505 11.366 9.692", "O 7.381 10.199 11.742", "O 6.669 7.194 1.981", "O 0.347 8.309 4.163", "O 11.032 7.593 9.416", "O 3.341 2.936 2.311", "O 7.765 7.347 10.528", "O 0.031 9.646 7.304", "O 12.273 7.582 0.848", "O 11.822 3.203 6.829", "O 6.465 0.236 0.867", "O 3.695 0.758 9.808", "O 9.526 6.784 2.188", "O 2.692 1.281 4.969", "O 12.404 10.344 1.602", "O 9.493 12.482 6.169", "O 7.633 5.048 12.561", "O 10.636 6.831 5.022", "O 4.508 5.397 1.637", "O 9.363 11.911 0.319", "O 10.101 6.081 11.709", "O 1.163 4.492 5.460", "O 12.261 4.060 0.556", "O 0.604 2.600 3.505", "O 7.086 1.420 3.793", "O 7.567 4.641 9.299", "O 5.675 7.794 6.601", "O 0.744 12.449 2.950", "O 4.100 4.946 6.621", "O 1.774 5.615 8.805", "O 12.197 0.871 5.675", "O 5.125 3.160 4.705", "O 5.382 7.354 12.073", "O 11.652 9.991 10.570", "O 7.531 7.519 4.869", "O 2.254 2.418 7.467", "O 5.876 9.366 9.149", "O 5.455 3.048 8.203", "O 11.872 5.159 3.355", "O 10.218 9.345 6.556", "O 0.207 1.469 9.600", "O 10.084 9.082 12.546", "O 11.018 2.773 11.228", "O 2.586 8.030 6.747", "O 0.368 6.653 11.095", "O 3.050 6.400 4.468", "O 2.396 10.587 4.777", "O 7.987 2.161 6.444", "O 10.955 4.850 9.041", "O 7.780 10.302 4.290", "O 6.961 10.542 7.005", "O 9.744 1.803 8.337", "O 10.325 9.130 3.342", "O 1.874 6.570 1.661", "O 1.802 1.036 0.646", "O 8.775 2.148 12.716", "O 12.696 6.527 6.883", "O 4.721 8.676 3.904", "O 8.220 9.591 1.541", "O 6.986 5.088 6.254", "O 2.430 9.374 2.513", "O 1.862 10.920 0.043", "O 2.624 8.275 12.278", "O 4.461 1.940 12.228", "O 11.428 1.168 1.485", "O 12.309 0.148 11.934", "O 11.894 11.052 4.761", "O 11.374 11.761 8.272", "O 4.932 6.510 9.233", "O 2.747 8.653 9.462", "O 4.460 10.865 11.102", "O 7.346 0.216 8.292", "O 8.647 7.157 7.882", "O 2.105 4.379 12.226", "O 9.039 10.240 9.148", "O 9.626 4.430 5.362", "O 3.957 0.096 2.507", "O 9.905 12.004 3.121", "O 6.675 1.866 10.432", "O 9.711 3.676 1.803", "O 10.003 12.490 10.431", "O 1.655 12.157 7.127", "O 4.845 0.548 6.853", "O 4.713 4.460 11.157", "O 10.335 2.031 3.971", "O 7.417 4.787 3.512"], "greatest_shear_stress_from_being_held_cubic_GPa": 2.5}, "network_in_r²SCAN": {"percent_of_atoms_by_their_number_of_bonds": {"In": {"4": 4, "5": 32, "6": 62, "7": 2}, "La": {"6": 10, "7": 30, "8": 40, "9": 20}, "O": {"3": 10, "4": 82, "5": 8}}, "bonds'_quartiles_Å": {"In–O": [2.12, 2.161, 2.249], "La–O": [2.454, 2.543, 2.682]}, "percent_of_linked_polyhedra_that_share": {"a corner": 59, "an edge": 37, "a face": 4}, "radius_of_a_cell's_widest_void_to_the_nuclei_Å": 2.5, "Bragg_strength": 0.23, "percent_of_crystal-like_atoms": 2, "mean_Bader_charges_e": {"In": 1.91, "La": 2.17, "O": -1.31}}, "edge_states_in_HSE06": {"highest_filled": {"atoms_that_it_is_spread_over": 7, "percent_on": {"In": 5, "La": 1, "O": 94}}, "lowest_empty": {"atoms_that_it_is_spread_over": 133, "percent_on": {"In": 41, "La": 3, "O": 56}}}, "warnings_on_these_values": ["permittivities: soft_polar_mode", "DD-PBE0's ε∞: coarse_field_mesh"], "values": {"gap, in eV": {"r²SCAN": 1.55, "TASK": 2.41, "HSE06": 2.46, "HISS": 3.3, "DD-PBE0": 3.11, "DD-RSH-CAM": 3.79}, "valence edge against a reference at the O atoms, in eV": {"r²SCAN": -10.55, "TASK": -11.08, "HSE06": -11.24, "HISS": -12.26, "DD-PBE0": -11.62, "DD-RSH-CAM": -12.35}, "conduction edge against a reference at the O atoms, in eV": {"r²SCAN": -9.0, "TASK": -8.67, "HSE06": -8.78, "HISS": -8.96, "DD-PBE0": -8.51, "DD-RSH-CAM": -8.55}, "electron's effective mass, in m₀": {"r²SCAN": 0.262, "TASK": 0.31, "HSE06": 0.272}, "optical permittivity ε∞": {"r²SCAN": 4.46, "DD-PBE0": 4.07}, "ions' part of the static permittivity": {"r²SCAN": 14.2}, "density, in g/cm³": {"r²SCAN": 6.81}, "mean In–O bond, in Å": {"r²SCAN": 2.189}, "mean La–O bond, in Å": {"r²SCAN": 2.587}, "mean number of bonds of In": {"r²SCAN": 5.62}, "mean number of bonds of La": {"r²SCAN": 7.7}, "mean number of bonds of O": {"r²SCAN": 3.98}}, "ageing_in_r²SCAN": {"trials": 330, "distinct_lower_forms_found,_summed_over_their_rounds": 0, "lower_forms_taken": 0, "each_cell's_fall_in_energy_eV": [0.0], "like_trials_afterwards_at_random_sites": 24, "falls_of_over_0.04_eV_in_those": []}, "note_on_the_runs": "A run of the ageing, or of its test, holds up to about 50 relaxations, of which only the longest gives the steps and atoms below. A figure in a warning there is one run's.", "run_times": ["anneals by molecular dynamics, and relaxations with a learned potential, and not DFT, 3 runs (150 atoms): 43 to 339 s each on one shared H100.", "r²SCAN relaxation of the atoms and the volume, in our DFT code (150 atoms): 60 s on 16 vCPUs (AMD EPYC).", "rough r²SCAN relaxations that age the cell, in our DFT code, 110 runs (149 to 151 atoms): 212 to 1,285 s each on 8 vCPUs (AMD EPYC, Intel Xeon).", "permittivities by perturbation theory, in r²SCAN and then DD-PBE0, in our DFT code (150 atoms): 77 s on one H100.", "single points in r²SCAN, TASK, HSE06, HISS, DD-PBE0, DD-RSH-CAM, with the search for lower states, in our DFT code (150 atoms): 7,039 s on 32 vCPUs (AMD EPYC 9755).", "effective masses by perturbation theory, in r²SCAN, TASK and HSE06, in our DFT code (150 atoms): 321 s on 32 vCPUs (Intel Xeon).", "r²SCAN relaxations that test the cell's ageing, in our DFT code (149 atoms): 1,437 s on 16 vCPUs (AMD EPYC)."]}